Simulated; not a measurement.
{"formula": "Lu15ScO24", "space_group": "C2", "property": "elastic stiffness", "method": {"name": "r²SCAN, from the stresses under strains of about 1% with the atoms relaxed, at 0 K", "program": "dft", "known_error": "In our tests of r²SCAN on semiconductors and insulators without moments, the bulk modulus was typically 6% from the measured one (167 crystals), and the shear modulus 4%, mostly too high (57)."}, "notes": ["The constants are the independent ones, in Voigt's notation, with x along a and y in the plane of a and b.", "The first three moduli are a polycrystal's, as Hill's means of Reuss's and Voigt's bounds, and they give the sound speeds and the Debye temperature. The hydrostatic bulk modulus is a single crystal's, in the limit of zero pressure. The minimum conductivity is Cahill's estimate of what vibrations alone would carry in the same solid fully disordered, at high temperature, and isn't the crystal's.", "An elastically stable crystal can still have unstable vibrations.", "The remaining notes are on the crystal's structure and ground state.", "The gap in r²SCAN is typically 20 to 30% too narrow, by our tests."], "values": {"bulk_modulus_GPa": 164, "shear_modulus_GPa": 75.1, "young_modulus_GPa": 196, "poisson_ratio": 0.3, "elastically_stable": true, "elastic_constants_GPa": {"C11": 269, "C12": 121, "C13": 103, "C22": 249, "C23": 122, "C33": 270, "C44": 85.8, "C55": 64.5, "C66": 81.0, "C15": 0.1, "C25": -0.1, "C35": -0.3, "C46": -0.2}, "density_g_per_cm3": 9.21, "hydrostatic_bulk_modulus_GPa": 164, "bulk_modulus_bounds_GPa": [164, 164], "shear_modulus_bounds_GPa": [74.5, 75.7], "universal_anisotropy_index": 0.08, "bulk_over_shear_modulus": 2.19, "young_moduli_along_x_y_z_GPa": [201, 170, 201], "linear_compressibilities_along_x_y_z_per_TPa": [2.03, 2.05, 2.0], "longitudinal_sound_speed_km_per_s": 5.36, "transverse_sound_speed_km_per_s": 2.86, "mean_sound_speed_km_per_s": 3.19, "debye_temperature_K": 396, "minimum_lattice_thermal_conductivity_W_per_m_K": 1.1}, "structure": {"cell": {"a": 14.585, "b": 10.322, "c": 10.327, "beta": 134.9}, "sites": [["Lu", "2a", 0, -0.0006, 0], ["Lu", "2a", 0, 0.5, 0], ["Lu", "2b", 0, 0.0658, 0.5], ["Lu", "4c", 0.0004, 0.7814, 0.7491], ["Lu", "4c", 0.0014, 0.2846, 0.75], ["Lu", "4c", 0.2157, 0.5337, 0.4672], ["Lu", "4c", 0.2178, 0.0324, 0.9685], ["Lu", "4c", 0.2488, 0.2844, 0.7155], ["Lu", "4c", 0.249, 0.7815, 0.781], ["Sc", "2b", 0, 0.5666, 0.5], ["O", "4c", 0.0938, 0.4173, 0.4893], ["O", "4c", 0.0978, 0.1533, 0.9892], ["O", "4c", 0.0979, 0.6531, 0.2063], ["O", "4c", 0.0978, 0.9123, 0.706], ["O", "4c", 0.1269, 0.6364, 0.7748], ["O", "4c", 0.1298, 0.1429, 0.4767], ["O", "4c", 0.1302, 0.4245, 0.9788], ["O", "4c", 0.1303, 0.9246, 0.2834], ["O", "4c", 0.1376, 0.6837, 0.5202], ["O", "4c", 0.1416, 0.8794, 0.0211], ["O", "4c", 0.1427, 0.1847, 0.7629], ["O", "4c", 0.1426, 0.3797, 0.2645]], "relaxed_in": "r²SCAN", "starting_structure": "a guess, made by putting other elements into another crystal's structure, and relaxing or resizing it with learned potentials"}, "ground_state": {"method": "r²SCAN", "program": "dft", "energy_above_hull_meV_per_atom": 4, "magnetic_order": "none"}, "run_times": {"this_property": ["r²SCAN relaxation in a fixed cell for the elastic constants, 9 runs (40 atoms, 32 k-points): from 32 s (1 step) to 3.0 min (4 steps) on 16 vCPUs, summing to 13 min."]}}